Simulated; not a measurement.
{"series": "Co in place of Ru at the dislocations of Ru", "what_changes": "the dislocation", "about": "These values are gathered from the members' own records, and the series may have further members that aren't given here. A pair of members is compared in the methods that have both. The methods disagree on it if two put it in opposite orders, each by more than any stated margin, and it's otherwise too close to tell if one is within that margin. Signs are counted likewise. A percentage is null where the mean size is within the margin. Agreement between methods doesn't show that they're right.", "quantities": [{"quantity": "the binding energy at the best place found, in eV (positive for attraction)", "methods_and_checks": ["Plane-wave PAW DFT, on periodic arrays of dislocations 1 to 4 nm apart. PBEsol relaxed the structures, or RPBE those of Fe, Co and Ni, and the other methods are single points. This kind of calculation narrowly missed its check against measurements. r²SCAN gave 9 of 13 bindings within a factor of 1.5 (median error 18%), while H in Al, N in Fe, O in Ta and Ag in Al were 36 to 70% too weak. Differences between like cases had 13 of 16 signs right, but a median error of 53%, where 50% was allowed. That covers only the hosts Al, Fe, Ni, Cu, Ag, Ta and W."], "members": [{"member": "basal ⟨a⟩ edge dislocation"}, {"member": "prismatic ⟨a⟩ edge dislocation", "PBEsol": 0.6, "r²SCAN": 0.6}]}]}